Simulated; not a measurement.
{"film": "amorphous In–Ga–Zn oxide (In:Ga:Zn = 3:1:2)", "defect": "an added N₂ molecule", "series": "N₂ molecules in amorphous In–Ga–Zn oxide (In:Ga:Zn = 3:1:2), from site to site", "method": "Plane-wave PAW DFT in our DFT code, at the one k-point (¼, ¼, ¼) and at the film's own fixed lattice. r²SCAN found the structures, with the middle of a smooth cutoff at 330 eV in the searches and then at 540 eV. HSE06, DD-PBE0 and HISS are single points at those structures, at 510 eV. DD-PBE0 has 1/ε∞ = 0.26 of exact exchange, by the film's calculated ε∞, and HISS is a double range-separated hybrid. An even number of electrons was relaxed without spin, and then tested for a lower magnetic state in r²SCAN, but not in the hybrids. \"HSE06, relaxed\" is no single point, but has each structure converged again in HSE06. At each charge DFT relaxed starting structures about the site. Where a first round of those gave a form of the wanted sort, with an even number of electrons, a learned potential proposed more. The lowest form of that sort was taken, which needn't be the lowest in the cell. Where hops were searched, it then settled, step by step, into any lower minimum that it reaches with its charge kept, either over less than 0.2 eV or, if that minimum is no hop away, by a way no higher than its lowest hop. The film wasn't annealed about it. Only whole, neutral N₂ was searched. The first starts lay within about 3.5 Å of the chosen O, and were followed wherever they relaxed to. No dispersion correction was added, which would lower a molecule's energy in the film. Its turning and rattling are treated as harmonic vibrations, which is crude in a wide void. A hop moves the defect by over 1.5 Å, or changes which anions are bonded to each other. It keeps its charge all the way, and in r²SCAN has a barrier back of at least 0.15 eV. Ways on which the charge leaves for a band weren't aimed at, and don't count. A hop may only cross the void that it's in, and leaving that can take several times as much, so the lowest doesn't show how mobile it is. It starts beside its cell's widest void, so the barriers to leaving that are probably higher than those between narrower places. A hop's barrier is r²SCAN's highest saddle over the start, with no zero-point energy or correction for images. Where it has several, those within 0.1 eV of that one were tested too, and some lower ones, as where its prefactor is large. Its rate adds the waiting time over any of them that lengthens the wait by a quarter or more in some method. An untested one may still be the slowest. A rate is along that one way, and counts no time in any minimum but the start. A hop's end may fall further. A single hop may be undone, so these aren't the activation energies of diffusion. Climbing-image nudged elastic bands (NEBs) ran towards the likeliest neighbouring minima. A saddle was sought at each hump, and any that converged was relaxed down both sides, until saddles, or NEBs with no hump, joined the two ends, or a few rounds had run. The lowest hops found are given, with each sort of end in turn. Rates are from harmonic transition-state theory with quantum modes and no thermal expansion, times Skodje and Truhlar's tunnelling factor for a parabolic barrier. A prefactor is one saddle's rate divided by exp(−barrier/kT), so it includes the zero-point energy, which the barrier leaves out. Every method's rate has r²SCAN's prefactor, in which any other mode within 15 cm⁻¹ of zero counts as 15. The modes are the whole cell's, at the lower cutoff. Structures and charges are r²SCAN's. A way that was still unjoined after a few rounds of NEBs was dropped, unless those put it under every joined hop, in which case more were run. In, Ga and Zn count as bonded to O, F or N within 2.65, 2.35 and 2.5 Å, and to Cl within 0.35 more. Two anions are bonded within 2.1 Å, or 2.3 with Cl. A metal's count of O leaves out an added O₂. Its bond to O is broken or made if it passes that length by 0.15 Å on both sides.", "film's_making": "The film is modelled by 7 cubic, periodic and stoichiometric cells of 168 atoms, with no surface and no hydrogen of their own. A learned potential cooled each from a melt, at 10 K/ps from 1,900 to 700 K, at no pressure. 1 more of this film's cells was dropped for beginning to crystallise. r²SCAN relaxed the cells to zero pressure, though a cube keeps a shear stress of about 1 GPa, and aged them: it put a vacancy (neutral, and +2) or a proton at each O, or a hydride beside each metal atom, relaxed, undid that and relaxed again, and kept any form that was over 0.04 eV lower with no O–O or metal–metal bond. A wider search can still find lower ones. A sputtered or ALD film isn't made so, and its structure may differ.", "known_errors": "At 14 sites of seven such defects in two compositions, r²SCAN's search was repeated with about twice the starts and paths. Two, of F and Cl in an O's place, found lower starts and hadn't ended. Of the others' 14 lowest barriers, eight stayed within 0.05 eV, and six fell, by 3 to 23%, so a lower hop is often missed. Converged again in cells four times as large, in r²SCAN at the lower cutoff, 13 barriers moved by 0.06 eV (root mean square; 4% of their mean), and one of them by about 20%. Another, which moves 26 atoms, didn't converge there. At the same structures, 94 r²SCAN barriers, none of them O₂'s, differed in VASP by 0.05 eV (root mean square; 4% of their mean), and the oxide ion's by 9%. Against the RPA at the same structures, 131 barriers of F, Cl, N₂ and the oxide ion differed by 8% in r²SCAN, 4% in HSE06, 5% in DD-PBE0 and 14% in HISS (root mean squares, over their mean of 1.3 eV). These defects' prefactors weren't tested, and nor was the harmonic approximation.", "lab_check": "We know of no measured barrier or rate that is surely this defect's, so these values are unchecked.", "cell": {"atoms": "In36 Ga12 Zn24 O96", "side_Å": 12.89, "film's_density_g/cm³": 6.19}, "site": "cell 7, site 144, an O that was chosen beside its cell's widest void", "charges": [{"charge": "0", "start": {"it_is": "an N₂ molecule", "bonds": ["N–N at 1.102 Å"], "its_anions": [{"atom": "N", "its_metals_(and_how_many_O_each_has)": "Zn at 2.18 Å (3 O)", "Bader_charge_e": -0.1}, {"atom": "N", "its_metals_(and_how_many_O_each_has)": "Zn at 2.28 Å (4 O)", "Bader_charge_e": -0.05}]}, "search": "12 relaxations at neighbouring places, 18 NEBs and 12 saddles, some of which may be the same", "hops": [{"hop": "N₂ moves to another place", "its_move_Å": 4.53, "saddles_on_the_way": 1, "film's_change": {"furthest_move": "N by 4.93 Å", "move_over_0.5_Å": "2 N and 6 O", "bonds_broken": "3 In–O and 2 Zn–O", "bonds_made": "3 In–O, 1 Ga–O and 1 Zn–O"}, "saddle": {"its_unstable_mode_moves_most": "N", "bonds": ["N–N at 1.105 Å"], "its_anions": [{"atom": "N", "its_metals_(and_how_many_O_each_has)": "Zn at 2.27 Å (4 O), In at 2.58 Å (5 O)", "Bader_charge_e": -0.13}, {"atom": "N", "its_metals_(and_how_many_O_each_has)": "Zn at 2.22 Å (4 O), Zn at 2.46 Å (4 O)", "Bader_charge_e": -0.03}], "atoms_within_3.5_Å_of_the_moving_N_xyz": "N 0.00 0.00 0.00; N 0.01 -0.85 0.70; Zn 1.40 1.03 1.46; O 2.52 0.15 -0.17; In 1.45 1.46 -1.55; O -2.45 -0.76 0.51; O -0.33 0.66 2.53; Zn 1.91 -1.60 -0.91; Zn -1.39 -2.32 -0.20; O -1.28 1.10 -2.13; O 1.20 -0.41 -2.57; O 0.31 -2.78 -0.79; O 1.10 2.68 0.41; In -0.79 -0.85 -2.98; In -3.05 0.40 -1.18; In -2.52 0.59 2.11", "imaginary_wavenumber_cm⁻¹": 75}, "end": {"it_is": "an N₂ molecule", "bonds": ["N–N at 1.102 Å"], "its_anions": [{"atom": "N", "its_metals_(and_how_many_O_each_has)": "none", "Bader_charge_e": -0.07}, {"atom": "N", "its_metals_(and_how_many_O_each_has)": "In at 2.60 Å (5 O)", "Bader_charge_e": -0.1}]}, "end_over_the_start_eV": {"r²SCAN": 1.0, "HSE06": 1.06, "DD-PBE0": 1.06, "HISS": 1.15, "HSE06, relaxed": 1.04}, "barrier_eV": {"r²SCAN": 2.0, "HSE06": 2.01, "DD-PBE0": 2.01, "HISS": 2.12, "HSE06, relaxed": 2.01}, "barrier's_range_across_methods": {"eV": 0.12, "percent_of_their_mean": 6}, "zero-point_change_eV": -0.01, "rates": {"100 °C": {"prefactor_THz": 0.4, "log10_of_the_rate_per_second": {"r²SCAN": -15.4, "HSE06": -15.5, "DD-PBE0": -15.6, "HISS": -17.0, "HSE06, relaxed": -15.6}, "range_in_decades": 1.6}, "250 °C": {"prefactor_THz": 0.39, "log10_of_the_rate_per_second": {"r²SCAN": -7.7, "HSE06": -7.7, "DD-PBE0": -7.8, "HISS": -8.8, "HSE06, relaxed": -7.8}, "range_in_decades": 1.1}, "400 °C": {"prefactor_THz": 0.38, "log10_of_the_rate_per_second": {"r²SCAN": -3.4, "HSE06": -3.4, "DD-PBE0": -3.5, "HISS": -4.3, "HSE06, relaxed": -3.5}, "range_in_decades": 0.9}}}], "barriers_of_the_other_hops_that_were_found,_in_r²SCAN_at_the_lower_cutoff_eV": [2.73, 2.84]}], "note_on_the_runs": "A run of rough relaxations has up to four, with the time of all and the steps of the longest.", "run_times": ["rough r²SCAN relaxations of a search, in our DFT code, 3 runs (170 atoms): 2,354 to 2,942 s each on 4 vCPUs (Intel Xeon).", "rough r²SCAN bands, with their saddles and descents, in our DFT code, 18 runs (170 atoms): 414 to 5,216 s each on 4 vCPUs (AMD EPYC, Intel Xeon).", "r²SCAN saddle search and single point, in our DFT code (170 atoms): 305 s on 8 vCPUs (AMD EPYC).", "single points in HSE06, DD-PBE0, HISS, with the search for lower states, in our DFT code, 2 runs (170 atoms): 42 to 44 s each on one H100.", "HSE06 saddle search and single point, in our DFT code (170 atoms): 45 s on one H100.", "r²SCAN relaxation and single point, in our DFT code (170 atoms): 587 s on 8 vCPUs (Intel Xeon).", "HSE06 relaxation and single point, in our DFT code (170 atoms): 24 s on one H100.", "the whole cell's rough r²SCAN force constants, by finite differences, in our DFT code, 2 runs (170 atoms): 213 to 249 s each on one H100."]}